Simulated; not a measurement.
{"property": "segregation of a dopant, solute or vacancy to a planar fault", "host": "ZnO", "host_structure": "wurtzite", "fault": "prismatic stacking fault on (1 1 -2 0), with a shift of 1/2[1 -1 0 1]", "guest": "Ag on a site of Zn, at a charge of −1", "series": ["Guests on sites of Zn at the prismatic stacking fault on (1 1 -2 0), with a shift of 1/2[1 -1 0 1] in wurtzite ZnO"], "definition": "A segregation energy is that of the cell with the guest at a site, less that with it at the reference, 12.2 Å from the fault's middle. A negative one means that the fault binds the guest. The cell has a uniform background of opposite charge, and no free carriers. The record is for this charge alone, which needn't be the stable one.", "method": "r²SCAN, with plane waves and PAW, in a fixed periodic cell of 240 sites, in which the faults lie 24 Å apart and the guest 10.4 Å from its images. The learned potential PET-MAD, which knows no charge, relaxed 24 starts, with the guest or its neighbours pushed off each site. r²SCAN relaxed every atom, from each ideal site and from a form off it, shaken and without symmetry. The plane waves faded out smoothly about a cutoff of 540 eV, with Gaussian smearing of 0.01 eV, and energies are taken to zero width. The k-mesh was 2×2×1, shifted off Γ. The DFT code's search for lower electronic states ran on each final structure, and included magnetic ones. HSE06 and PBEsol repeated the main sites as single points on r²SCAN's structures, at 510 and 510 eV. The structures were scaled by 0.999 for PBEsol, which brings the pure host to that functional's own volume. There is no spin–orbit coupling, and no vibration or temperature. Neighbours are listed out to 2.40 Å, or to 1.22 times the nearest one's distance if that is more.", "known_errors": "No segregation energy has been checked against a measurement. Wider or longer cells moved ten guests' energies by 0.003 eV (3%) on average, and at most by 0.019. A search with about three times the starts, and harder shakes, changed one of 32 cases drawn at random by over 0.01 eV: an interstitial H, by 0.08. None of those guests had a lone pair.", "segregation_energy_on_the_site_nearest_the_fault's_middle_eV": {"r2SCAN": -0.366, "HSE06": -0.33, "PBEsol": -0.323}, "agreement": "The methods agree on the sign. They span 0.043, or 13% of their mean size.", "sites": [{"height_ang": 0.93, "segregation_energy_eV": {"r2SCAN": -0.366, "HSE06": -0.33, "PBEsol": -0.323}, "r2SCAN": {"without_the_guest": {"neighbours_ang": "1 O at 1.932, 1 O at 1.970, 1 O at 1.975, 1 O at 2.062", "bader_charge_e": 1.28}, "neighbours_ang": "1 O at 2.156, 1 O at 2.165, 1 O at 2.405", "move_off_the_site_ang": 0.53, "bader_charge_e": 0.55, "gap_on_a_mesh_that_misses_the_band_edges_eV": 1.15}}, {"height_ang": 2.52, "segregation_energy_eV": {"r2SCAN": 0.188, "HSE06": 0.202, "PBEsol": 0.169}, "r2SCAN": {"without_the_guest": {"neighbours_ang": "1 O at 1.936, 1 O at 1.971, 2 O at 1.976", "bader_charge_e": 1.3}, "neighbours_ang": "1 O at 2.263, 1 O at 2.274, 1 O at 2.280, 1 O at 2.300", "move_off_the_site_ang": 0.2, "bader_charge_e": 0.56, "gap_on_a_mesh_that_misses_the_band_edges_eV": 1.24}}, {"height_ang": 4.15, "segregation_energy_eV": {"r2SCAN": 0.002}, "r2SCAN": {"without_the_guest": {"neighbours_ang": "2 O at 1.970, 2 O at 1.975", "bader_charge_e": 1.29}, "neighbours_ang": "1 O at 2.285, 2 O at 2.295, 1 O at 2.305", "move_off_the_site_ang": 0.06, "bader_charge_e": 0.55, "gap_on_a_mesh_that_misses_the_band_edges_eV": 1.34}}, {"height_ang": -5.77, "segregation_energy_eV": {"r2SCAN": 0.015}, "r2SCAN": {"without_the_guest": {"neighbours_ang": "3 O at 1.970, 1 O at 1.979", "bader_charge_e": 1.29}, "neighbours_ang": "1 O at 2.287, 2 O at 2.296, 1 O at 2.300", "move_off_the_site_ang": 0.05, "bader_charge_e": 0.55, "gap_on_a_mesh_that_misses_the_band_edges_eV": 1.36}}, {"height_ang": 10.62, "segregation_energy_eV": {"r2SCAN": 0.0}, "r2SCAN": {"without_the_guest": {"neighbours_ang": "3 O at 1.971, 1 O at 1.979", "bader_charge_e": 1.29}, "neighbours_ang": "1 O at 2.288, 2 O at 2.295, 1 O at 2.303", "move_off_the_site_ang": 0.06, "bader_charge_e": 0.55, "gap_on_a_mesh_that_misses_the_band_edges_eV": 1.4}}, {"height_ang": 12.24, "role": "the reference", "stands_at_eV": 0.0, "r2SCAN": {"without_the_guest": {"neighbours_ang": "3 O at 1.971, 1 O at 1.979", "bader_charge_e": 1.29}, "neighbours_ang": "1 O at 2.287, 2 O at 2.296, 1 O at 2.302", "move_off_the_site_ang": 0.06, "bader_charge_e": 0.55, "gap_on_a_mesh_that_misses_the_band_edges_eV": 1.4}}], "clean_fault_r2SCAN": {"energy_mJ_per_m2": 522, "expansion_along_the_normal_ang": 0.215, "volume_for_each_site_ang3": 11.92}, "perfect_crystal_r2SCAN": {"space_group": "P6_3mc (186)", "unstrained_cell_to_which_the_indices_refer": {"a_ang": 3.236, "b_ang": 3.236, "c_ang": 5.212, "alpha": 90.0, "beta": 90.0, "gamma": 120.0}, "bulk_modulus_at_fixed_shape_and_sites_GPa": 150, "unstrained_gap_eV": 1.26}, "structures_r2SCAN": {"about": "The atoms are those nearest the guest, in Å from it, with z along the fault's normal.", "cell_ang": [[10.423, 0.0, 0.0], [0.0, 11.208, 0.0], [-2.606, 0.0, 24.482]], "at_a_height_of_0.93_ang": ["Ag 0.000 0.000 0.000", "O 0.569 -0.605 -1.990", "O 0.513 0.579 2.022", "O -2.364 -0.414 0.151", "O 0.586 -2.860 0.008", "Zn -0.184 -2.420 -1.682", "Zn -0.194 2.364 1.795", "Zn 2.433 0.434 1.733", "Zn 2.498 -0.504 -1.732", "O 3.113 -0.474 0.158", "O 0.459 3.230 0.188", "Zn -2.776 -0.439 -1.726", "Zn -2.794 0.470 1.766", "Zn -0.195 0.436 -3.382", "Zn 2.449 -2.440 0.128", "Zn -0.220 -0.504 3.417", "Zn -0.175 3.186 -1.679", "Zn -2.757 -2.355 0.174"], "at_the_reference": ["Ag 0.000 0.000 0.000", "O -2.287 -0.029 -0.004", "O 0.826 1.048 1.868", "O 0.824 1.046 -1.871", "O 0.818 -2.152 -0.004", "Zn -2.549 0.924 1.645", "Zn -2.549 0.924 -1.653", "Zn -2.550 -1.933 -0.004", "Zn 0.084 2.797 1.627", "Zn 0.084 2.796 -1.633", "Zn 0.076 -0.026 3.256", "Zn 0.076 -0.026 -3.262", "Zn 0.080 -2.837 1.621", "Zn 0.080 -2.838 -1.628", "Zn 2.730 0.905 1.610", "Zn 2.729 0.904 -1.616", "Zn 2.728 -1.891 -0.003", "O 3.370 -0.026 -0.003"]}, "run_times": ["r²SCAN relaxation of the perfect crystal, in the DFT code (4 atoms): 13 s on 8 vCPUs (AMD EPYC).", "a search of a boundary's structures on the learned potential PET-MAD (60 atoms): 88 s on 16 vCPUs (AMD EPYC).", "r²SCAN relaxation of a fault, with single points of it and of the perfect crystal, in the DFT code (60 atoms): 965 s on 16 vCPUs (Intel Xeon).", "a search of a guest's sites and forms on the learned potential PET-MAD (240 atoms): 209 s on 16 vCPUs (AMD EPYC).", "r²SCAN runs of the wide cell without a guest, in the DFT code, 2 runs (240 atoms): 32 to 194 s each on 16 vCPUs (AMD EPYC).", "r²SCAN relaxation and single point of a guest at one site, in the DFT code, 12 runs (240 atoms): 737 to 1,675 s each on 16 vCPUs (AMD EPYC, Intel Xeon).", "HSE06 single points on r²SCAN's structures, in the DFT code (240 atoms): 3,345 s on 32 vCPUs (AMD EPYC 9755).", "PBEsol search for the perfect crystal's volume, in the DFT code (4 atoms): 4 s on 8 vCPUs (AMD EPYC).", "PBEsol single points on r²SCAN's structures, in the DFT code, 3 runs (240 atoms): 296 to 506 s each on 16 vCPUs (AMD EPYC, Intel Xeon)."]}